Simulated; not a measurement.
{"film": "amorphous In–Ga–Zn oxide (In:Ga:Zn = 1:1:2)", "defect": "one H in an oxygen vacancy", "series": "Single H atoms in oxygen vacancies in amorphous In–Ga–Zn oxide (In:Ga:Zn = 1:1:2), from site to site", "method": "Plane-wave PAW DFT in our DFT code, at the one k-point (¼, ¼, ¼) and at the film's own fixed lattice. r²SCAN found the structures, with the middle of a smooth cutoff at 330 eV in the searches and then at 540 eV. HSE06, DD-PBE0 and HISS are single points at those structures, at 510 eV. DD-PBE0 has 1/ε∞ = 0.28 of exact exchange, by the film's calculated ε∞, and HISS is a double range-separated hybrid. An even number of electrons was relaxed without spin, and then tested for a lower magnetic state in r²SCAN, but in the hybrids only at saddles with a narrow gap. \"HSE06, relaxed\" is no single point, but has each structure converged again in HSE06. At each charge DFT relaxed starting structures about the site, and for a full shell that stayed there a learned potential proposed more. The lowest form at the site was taken, which needn't be the lowest in the cell. Where hops were searched, it then settled, step by step, into any lower minimum that it reaches with its electrons kept, either over less than 0.2 eV or, if that minimum is no hop away, by a way no higher than its lowest hop. Values are for the settled form unless they say otherwise. Only forms with the H on metal were searched, and a hydroxyl beside trapped electrons may lie lower. Further electrons count as the defect's if a metal within 4.2 Å of the H has a good share of them, so their trap may be a new bond beside it. Some starts at −1 moved metals or an O by 1 to 3 Å to make room for one, and how fast such a form arises is unknown. The learned potential followed up only the first round of those starts, and only where that gave a new or lower form. A hop moves an O or H by over 1.5 Å to another site, or changes what an H is bonded to. It keeps any trapped electrons at every minimum and saddle on its way, and in r²SCAN has a barrier back of at least 0.15 eV. Its barrier is r²SCAN's highest saddle over the start, with no zero-point energy or correction for images. Where it has several, those within 0.1 eV of that one were tested too, and some lower ones, as where its prefactor is large. Its rate adds the waiting time over any of them that lengthens the wait by a quarter or more in some method. An untested one may still be the slowest. A rate is along that one way, and counts no time in any minimum but the start. A hop's end may fall further. A single hop may be undone, so these aren't the activation energies of diffusion. Climbing-image nudged elastic bands (NEBs) ran towards the likeliest neighbouring minima. A saddle was sought at each hump, and any that converged was relaxed down both sides, until saddles, or NEBs with no hump, joined the two ends, or a few rounds had run. The lowest hops found are given, with each sort of end in turn. Rates are from harmonic transition-state theory with quantum modes and no thermal expansion, times Skodje and Truhlar's tunnelling factor for a parabolic barrier. A prefactor is one saddle's rate divided by exp(−barrier/kT), so it includes the zero-point energy, which the barrier leaves out. Every method's rate has r²SCAN's prefactor, in which any other mode within 15 cm⁻¹ of zero counts as 15. The modes are the whole cell's, at the lower cutoff. Structures and charges are r²SCAN's. In, Ga and Zn count as bonded to O within 2.65, 2.35 and 2.5 Å, and to H within 2.45, 2.2 and 2.25. A bond to O is broken or made if it passes that by 0.15 Å on both sides. Coordinates are in Å from the O, the vacant site, the H or the middle of two H.", "film's_making": "The film is modelled by 8 cubic, periodic and stoichiometric cells of 162 atoms, with no surface and no hydrogen of their own. A learned potential cooled each from a melt, at 30 K/ps from 1,900 to 700 K, at no pressure. Most compositions were cooled more slowly, but those like this one then tend to crystallise. r²SCAN relaxed the cells to zero pressure, though a cube keeps a shear stress of about 1 GPa, and aged them: it put a vacancy (neutral, and +2) or a proton at each O, or a hydride beside each metal atom, relaxed, undid that and relaxed again, and kept any form that was over 0.04 eV lower with no O–O or metal–metal bond. A wider search can still find lower ones. A sputtered or ALD film isn't made so, and its structure may differ.", "known_errors": "At 34 sites r²SCAN's search was repeated with twice the effort and another seed. Of their 50 lowest barriers, 37 stayed within 0.05 eV. The rest moved by a median of 24%, and three several-fold, mostly as the defect began in another form. At the full cutoff and with opposite finite differences, 12 hops' r²SCAN prefactors moved by 0.08 of a decade (root mean square; 20%), but the harmonic approximation itself wasn't tested. Converged again in cells eight times as large, in r²SCAN at the lower cutoff, 61 barriers moved by 0.10 eV (root mean square; 12% of their mean), and most where the defect rearranges the film widely. Nine more had saddles whose filled level lay over r²SCAN's conduction edge or within 0.3 eV of it, and at least four of those ionised. Even with their electrons kept at the defect, the nine fell by 25% on average (17% in HSE06 at those structures), and two by over 75%. At the same structures, 31 r²SCAN barriers differed in VASP by 0.05 eV (root mean square; 6%). Against the RPA at the same structures, 36 barriers of defects with H were on average 12% lower in r²SCAN, and 7 to 8% in HSE06 and DD-PBE0, while HISS's scattered by 12%. For 24 of bare vacancies, the root mean square difference was 5% in HSE06 and DD-PBE0, 10% in r²SCAN and 14% in HISS.", "lab_check": "We found no measured barrier or rate that is known to be this defect's, so these values are unchecked. Models of films' anneals and transistors' drift that were built on like calculations have missed their tests against measurements.", "cell": {"atoms": "In18 Ga18 Zn36 O90", "side_Å": 12.81, "film's_density_g/cm³": 5.67}, "site": "cell 1, site 132 (Ga2Zn), an O that was chosen at random, apart from its cell's others", "charges": [{"charge": "+1", "start": {"vacant_O_site_in_the_perfect_film": {"its_metals_(and_how_many_O_each_has)": "Ga at 1.79 Å (4 O), Ga at 1.85 Å (5 O), Zn at 1.94 Å (4 O)", "Bader_charge_e": -1.33, "electron's_potential_energy_over_the_mean_at_O_eV": -0.1}, "hydrogen_is": "H on metal", "hydrogen": [{"nearest_O_Å": 2.472, "its_metals": "Ga at 1.60 Å (3 O), Ga at 1.82 Å (4 O), Zn at 2.24 Å (4 O)", "Bader_charge_e": -0.48}]}, "search": "36 relaxations at neighbouring places, 35 NEBs and 40 saddles", "hops": [{"hop": "from H on metal to a hydroxyl", "saddles_on_the_way": 2, "H_moves_Å": [1.42], "film's_change": {"furthest_move": "Zn by 1.57 Å", "move_over_0.5_Å": "3 Zn and 2 O", "bonds_broken": "1 Ga–O and 2 Zn–O", "bonds_made": "4 Zn–O"}, "saddle": {"its_unstable_mode_moves_most": "H", "hydrogen": [{"nearest_O_Å": 1.453, "its_metals": "Ga at 1.73 Å (3 O), Ga at 2.01 Å (4 O), Zn at 2.14 Å (4 O)", "Bader_charge_e": -0.14}], "atoms_within_3.5_Å_of_the_moving_H_xyz": "H 0.00 0.00 0.00; O -0.92 -0.13 1.12; Ga 0.37 1.34 -1.03; Ga 1.31 -1.29 -0.80; Zn -1.72 -1.25 -0.24; O 1.74 -1.65 1.04; O 0.26 2.58 0.33; O -0.22 -2.50 -0.78; In 0.79 -0.51 2.46; In -1.27 2.02 1.67; O -2.80 0.10 -1.28; O -0.80 2.11 -2.28; O 1.96 1.67 -1.96; O 0.27 1.40 3.02; O 3.15 -0.63 -0.98; O 1.43 -1.57 -2.76", "imaginary_wavenumber_cm⁻¹": 1114}, "end": {"hydrogen_is": "a hydroxyl", "hydrogen": [{"nearest_O_Å": 0.981, "next_O_Å": 2.47, "between_those_O_Å": 3.11, "nearest_O's_metals": "Zn at 2.06 Å (4 O), In at 2.37 Å (5 O), In at 2.37 Å (6 O)", "Bader_charge_e": 0.47}], "trapped_electrons": {"of_the_highest_filled_level": "Ga with 3 O has 14% (and gains 0.63 e), Ga with 3 O has 13% (and gains 0.59 e)", "closest_of_those_metals": "Ga–Ga at 2.52 Å, against 3.25 in the perfect film"}}, "end_over_the_start_eV": {"r²SCAN": 0.05, "HSE06": -0.03, "DD-PBE0": 0.0, "HISS": 0.19, "HSE06, relaxed": -0.04}, "barrier_eV": {"r²SCAN": 0.9, "HSE06": 0.91, "DD-PBE0": 0.94, "HISS": 1.06, "HSE06, relaxed": 0.91}, "barrier's_range_across_methods": {"eV": 0.16, "percent_of_their_mean": 17}, "zero-point_change_eV": -0.04, "rates": {"100 °C": {"prefactor_THz": 20.0, "log10_of_the_rate_per_second": {"r²SCAN": 1.1, "HSE06": 1.0, "DD-PBE0": 0.6, "HISS": -1.0, "HSE06, relaxed": 1.0}, "range_in_decades": 2.1, "H's_rate_over_D's": 3.0}, "250 °C": {"prefactor_THz": 9.2, "log10_of_the_rate_per_second": {"r²SCAN": 4.3, "HSE06": 4.2, "DD-PBE0": 3.9, "HISS": 2.8, "HSE06, relaxed": 4.2}, "range_in_decades": 1.5, "H's_rate_over_D's": 2.0}, "400 °C": {"prefactor_THz": 6.7, "log10_of_the_rate_per_second": {"r²SCAN": 6.1, "HSE06": 6.0, "DD-PBE0": 5.8, "HISS": 4.9, "HSE06, relaxed": 6.0}, "range_in_decades": 1.2, "H's_rate_over_D's": 1.8}}}, {"hop": "from H on metal to a hydroxyl", "saddles_on_the_way": 1, "H_moves_Å": [3.15], "film's_change": {"furthest_move": "Zn by 1.02 Å", "move_over_0.5_Å": "4 Zn and 1 O", "bonds_broken": "1 Ga–O and 2 Zn–O", "bonds_made": "4 Zn–O"}, "saddle": {"its_unstable_mode_moves_most": "H", "hydrogen": [{"nearest_O_Å": 1.452, "its_metals": "Ga at 1.70 Å (3 O), Zn at 2.07 Å (4 O)", "Bader_charge_e": -0.06}], "atoms_within_3.5_Å_of_the_moving_H_xyz": "H 0.00 0.00 0.00; O -1.44 0.04 -0.17; Ga 0.99 1.37 0.16; Zn -1.05 -1.29 1.24; Ga 1.84 -1.29 0.41; Zn -1.65 -0.75 -1.84; O -0.08 2.39 -1.03; O 0.38 -2.54 0.51; Zn -1.87 2.07 -0.27; O -0.80 -0.23 2.84; O 1.99 -1.66 -1.56; O 0.99 2.43 1.64; O 2.62 1.68 -0.71", "imaginary_wavenumber_cm⁻¹": 1207}, "end": {"hydrogen_is": "a hydroxyl", "hydrogen": [{"nearest_O_Å": 0.966, "next_O_Å": 2.51, "between_those_O_Å": 3.23, "nearest_O's_metals": "Zn at 1.92 Å (4 O), Zn at 2.03 Å (4 O), In at 2.37 Å (6 O)", "Bader_charge_e": 0.58}], "trapped_electrons": {"of_the_highest_filled_level": "Ga with 3 O has 17% (and gains 0.63 e), Ga with 3 O has 16% (and gains 0.61 e)", "closest_of_those_metals": "Ga–Ga at 2.50 Å, against 3.25 in the perfect film"}}, "end_over_the_start_eV": {"r²SCAN": -0.07, "HSE06": -0.14, "DD-PBE0": -0.12, "HISS": -0.01}, "barrier_eV": {"r²SCAN": 1.43, "HSE06": 1.43, "DD-PBE0": 1.47, "HISS": 1.63, "HSE06, relaxed": 1.43}, "barrier's_range_across_methods": {"eV": 0.21, "percent_of_their_mean": 14}, "zero-point_change_eV": -0.08, "rates": {"100 °C": {"prefactor_THz": 530.0, "log10_of_the_rate_per_second": {"r²SCAN": -4.5, "HSE06": -4.6, "DD-PBE0": -5.1, "HISS": -7.4, "HSE06, relaxed": -4.6}, "range_in_decades": 2.8, "H's_rate_over_D's": 3.5}, "250 °C": {"prefactor_THz": 190.0, "log10_of_the_rate_per_second": {"r²SCAN": 0.5, "HSE06": 0.5, "DD-PBE0": 0.1, "HISS": -1.5, "HSE06, relaxed": 0.5}, "range_in_decades": 2.0, "H's_rate_over_D's": 2.1}, "400 °C": {"prefactor_THz": 130.0, "log10_of_the_rate_per_second": {"r²SCAN": 3.4, "HSE06": 3.4, "DD-PBE0": 3.1, "HISS": 1.9, "HSE06, relaxed": 3.4}, "range_in_decades": 1.6, "H's_rate_over_D's": 1.8}}, "notes": ["At the end, relaxing in HSE06 led to another structure, with a move of 0.8 Å, so that has no value."]}, {"hop": "H moves among the metals", "saddles_on_the_way": 2, "H_moves_Å": [3.69], "film's_change": {"furthest_move": "Zn by 0.64 Å", "move_over_0.5_Å": "1 Zn and 3 O", "bonds_broken": "2 In–O, 1 Ga–O and 3 Zn–O", "bonds_made": "3 Zn–O"}, "saddle": {"its_unstable_mode_moves_most": "H", "hydrogen": [{"nearest_O_Å": 2.038, "its_metals": "Ga at 1.55 Å (4 O), Ga at 2.13 Å (4 O), Zn at 2.20 Å (4 O)", "Bader_charge_e": -0.37}], "atoms_within_3.5_Å_of_the_moving_H_xyz": "H 0.00 0.00 0.00; Ga -1.17 -0.99 -0.16; O 1.60 1.15 -0.52; Ga 2.08 -0.43 0.24; Zn 0.21 1.06 -1.92; O -1.09 -0.70 1.91; O -1.12 -0.34 -2.12; O 1.39 -1.95 1.28; O 2.21 -1.60 -1.22; O -0.77 -2.77 -0.93; O -0.63 2.75 -1.11; Zn 0.10 -1.87 -2.42; Ga 0.12 -1.90 2.63; O -2.98 -1.39 0.00; Zn 1.38 3.01 -0.29", "imaginary_wavenumber_cm⁻¹": 152}, "end": {"hydrogen_is": "H on metal", "hydrogen": [{"nearest_O_Å": 2.272, "its_metals": "Ga at 1.54 Å (3 O), Zn at 2.22 Å (3 O)", "Bader_charge_e": -0.41}]}, "end_over_the_start_eV": {"r²SCAN": 2.24, "HSE06": 2.2, "DD-PBE0": 2.23, "HISS": 2.34, "HSE06, relaxed": 2.17}, "barrier's_range_across_methods": {"eV": 0.42, "percent_of_their_mean": 14}, "zero-point_change_eV": -0.08, "rates": {"100 °C": {"prefactor_THz": 3000.0, "log10_of_the_rate_per_second": {"r²SCAN": -22.3, "HSE06": -23.4, "DD-PBE0": -24.3, "HISS": -27.9}, "range_in_decades": 5.7, "H's_rate_over_D's": 1.1}, "250 °C": {"prefactor_THz": 2500.0, "log10_of_the_rate_per_second": {"r²SCAN": -11.5, "HSE06": -12.4, "DD-PBE0": -13.0, "HISS": -15.6}, "range_in_decades": 4.0, "H's_rate_over_D's": 1.1}, "400 °C": {"prefactor_THz": 2300.0, "log10_of_the_rate_per_second": {"r²SCAN": -5.6, "HSE06": -6.2, "DD-PBE0": -6.7, "HISS": -8.7}, "range_in_decades": 3.1, "H's_rate_over_D's": 1.1}}, "notes": ["At the saddle, relaxing in HSE06 led to another structure, with a move of 0.9 Å, so that has no value.", "Its prefactor is unusually large, as the modes are much softer at the saddle. The harmonic rate may be too high, or another of its saddles may limit it."]}]}], "note_on_the_runs": "A run of rough relaxations has up to four, with the time of all and the steps of the longest.", "run_times": ["rough r²SCAN relaxations of a search, in our DFT code, 9 runs (162 atoms): 265 to 491 s each on 8 vCPUs (AMD EPYC).", "rough r²SCAN bands, with their saddles and descents, in our DFT code, 35 runs (162 atoms): 114 to 1,885 s each on 8 vCPUs (AMD EPYC, Intel Xeon).", "r²SCAN saddle search and single point, in our DFT code, 3 runs (162 atoms): 264 to 423 s each on 8 vCPUs (AMD EPYC).", "single points in HSE06, DD-PBE0, HISS, with the search for lower states, in our DFT code, 6 runs (162 atoms): 39 to 53 s each on one H200.", "HSE06 saddle search and single point, in our DFT code, 3 runs (162 atoms): 25 to 58 s each on one H200.", "r²SCAN relaxation and single point, in our DFT code, 3 runs (162 atoms): 158 to 228 s each on 8 vCPUs (AMD EPYC).", "HSE06 relaxation and single point, in our DFT code, 3 runs (162 atoms): 24 to 32 s each on one H200.", "the whole cell's rough r²SCAN force constants, by finite differences, in our DFT code, 4 runs (162 atoms): 173 to 204 s each on one H200."]}